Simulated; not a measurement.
{"property": "nucleation of a metal on a surface: a small cluster, flat against heaped", "metal": "Ru", "atoms": 6, "substrate": "fluorinated α-Al₂O₃(0001), with 15.3 bridging F per nm²", "series": ["Ru clusters on fluorinated α-Al₂O₃(0001), with 15.3 bridging F per nm², by the number of atoms", "Clusters of 6 atoms on fluorinated α-Al₂O₃(0001), with 15.3 bridging F per nm², by the metal", "Clusters of 6 Ru atoms, by the substrate"], "slab": "The slab was cut from the bulk crystal, with 4 Al–O₃–Al layers, of which the lowest is held. Each outer Al and its three O were replaced by three F. Its back has the same ending, which is held too. Its cell has 126 atoms.", "method": "Plane-wave PAW DFT, with a dipole correction, a 2×2 k-mesh and 0.03 eV of Gaussian smearing, from which the energies are extrapolated to none. r²SCAN+rVV10 (cutoff 570 eV) chose the structures. PBEsol (510 eV) and rev-vdW-DF2 (510 eV) relaxed those again wherever they give a value, with no wider search. All are on r²SCAN+rVV10's lattice. HSE06+D3(BJ) (510 eV) gives single points on r²SCAN+rVV10's structures. In the DFT code each final energy had a search for lower electronic states with collinear spins, which doesn't try every magnetic order. There is no spin–orbit, zero-point or thermal term, and no vibrations were calculated. The free atom is in each method's lowest state, which needn't be the real atom's.", "search": "The learned potentials PET-MAD-S v1.6.0 and PET-OMat-S v1.0.0 (with D3) and a third one relaxed 522 random, grown and altered starts, and any that split or came within 4.3 Å of its periodic image was dropped. r²SCAN+rVV10 at 450 eV on a 1×1 k-mesh shifted off Γ began to relax 14 of their low structures, and went on with 4, of which 2 had the full settings. A potential also chose some of the relaxations' steps, but every structure here ends on DFT's own forces (at most 0.06 eV/Å, or 0.08 in the other relaxed methods).", "definitions": "A cluster is heaped if an atom sits on top of others, or stands over 1.2 Å above one and clearly further from the slab, so an upright one counts. Any other is called flat, and can be tilted, puckered or even three-dimensional. Either may be a saddle. One under which a bond of the slab has parted counts apart, as reacted. Reactions, alloying and defects weren't searched for. But for their difference, the energies are of the lower of flat and heaped, and a positive binding is a gain.", "known_errors": "This method missed our own marks against measurements. In r²SCAN+rVV10, dimers' binding on metals had a median error of 47% (0.09 eV; always guessing the measured median gives 34%), too strong in 6 of 14, with the right sign in 10 of 11 changes over 0.1 eV. Lone atoms' binding, nearly all on metals, had a median error of 26% (0.53 eV; always guessing the measured median gives 15%), too strong in 21 of 26, with the right sign in 48 of 62 changes over 0.1 eV. Whether the flat cluster of six is the lower gave the observed wetting in 50 of 59 pairs, and wrongly said 'wets' in 9 and 'does not wet' in 0, while guessing that metals alone are wetted gets 50. No nitride, silica or passivated face was among these. A search of twice the effort from another seed, on 25 random pairs of this sort, ended over 0.1 eV lower for 8 of 129 structures and as much higher for 1 (by at most 1.2 eV, or 11% of that one's binding against free atoms). It found 6 forms that the first hadn't, and missed 3. With a denser mesh (and a metal one layer thicker) or a wider sheet, the binding per atom of 12 clusters of four against free atoms moved by at most 0.09 eV (2%). Heaped less flat moved by at most 0.11 eV (10% of its mean size), but for one case whose new search missed the lowest heap, by 2.0 eV.", "doubts": ["Some of these results are doubtful; see the notes after them."], "energies_eV": {"binding per atom, against lone adatoms": {"r²SCAN+rVV10": 3.14, "PBEsol": 4.3, "rev-vdW-DF2": 3.79, "HSE06+D3(BJ)": 2.32}, "binding of the last atom, against a lone adatom": {"r²SCAN+rVV10": 4.57, "PBEsol": 5.79, "rev-vdW-DF2": 5.13}, "energy per atom over the bulk metal": {"r²SCAN+rVV10": 3.36, "PBEsol": 3.45, "rev-vdW-DF2": 3.25}, "binding per atom, against free atoms": {"r²SCAN+rVV10": 3.31, "PBEsol": 4.31, "rev-vdW-DF2": 3.91, "HSE06+D3(BJ)": 2.63}, "binding against two clusters, of 4 and 2 atoms": {"r²SCAN+rVV10": 5.79, "PBEsol": 6.74, "rev-vdW-DF2": 5.97, "HSE06+D3(BJ)": 4.67}, "binding against two clusters, of 3 and 3 atoms": {"r²SCAN+rVV10": 5.74, "PBEsol": 7.76, "rev-vdW-DF2": 6.94}}, "agreement_on_the_sign": {"binding per atom, against lone adatoms": "all 4 methods agree"}, "forms_not_found": {"flat": "Of the flat structures that r²SCAN+rVV10 followed, 2 became heaped."}, "structures_in_r²SCAN+rVV10": {"surface_cell_ang": [[12.58, 0.0], [-6.29, 10.89]], "heaped": {"shape": "three-dimensional", "raised_atoms": 5, "distances_between_neighbours_ang": [2.22, 2.23, 2.25, 2.31, 2.33, 2.35, 2.35, 2.42, 2.43, 3.21, 3.24, 3.25, 3.26, 3.27, 3.28], "each_atom's_nearest_in_the_slab_ang": ["F 4.97", "F 3.83", "F 2.60, F 2.66, F 2.69", "F 3.50", "F 4.88", "F 3.86"], "heights_over_the_clean_slab's_highest_atom_but_H_ang": [4.93, 3.67, 1.98, 3.3, 4.87, 3.65], "largest_move_of_a_slab_atom_but_H_ang": 0.03, "bader_charge_e": 0.08, "atoms'_Hirshfeld_moments_muB": [-0.1, 0.8, 0.1, 0.9, 1.2, 1.2], "moment_of_the_cell_muB": 4.0, "highest_filled_and_lowest_empty_level_on_the_mesh_from_the_vacuum_eV": [-3.83, -3.47], "binding_within_the_cluster_lifted_off_and_frozen_eV": 19.1, "binding_of_that_frozen_cluster_to_the_slab_eV": 0.77, "distance_to_its_periodic_image_ang": 9.4, "atoms_from_its_middle_ang": ["Ru 1.12 -0.63 1.20", "Ru -0.37 -1.71 -0.07", "Ru -0.05 -0.14 -1.75", "Ru 1.39 0.98 -0.44", "Ru -0.31 1.33 1.14", "Ru -1.77 0.18 -0.08"], "nearest_slab_atoms_ang": ["F -0.29 1.51 -3.74", "F -1.38 -1.32 -3.74", "F 1.62 -0.84 -3.74"]}}, "states_in_HSE06+D3(BJ)": {"heaped": {"moment_of_the_cell_muB": 2.0, "highest_filled_and_lowest_empty_level_on_the_mesh_from_the_vacuum_eV": [-3.81, -2.91]}, "clean slab": {"band_edges_from_the_vacuum_on_a_3x3_mesh_through_Gamma_eV": [-10.19, -1.5]}}, "lone_adatom": {"binding_against_the_free_atom_eV": {"r²SCAN+rVV10": 0.17, "PBEsol": 0.02, "rev-vdW-DF2": 0.13, "HSE06+D3(BJ)": 0.31}, "in_r²SCAN+rVV10": {"each_atom's_nearest_in_the_slab_ang": ["F 3.20"], "heights_over_the_clean_slab's_highest_atom_but_H_ang": [2.69], "largest_move_of_a_slab_atom_but_H_ang": 0.0, "bader_charge_e": 0.06, "atoms'_Hirshfeld_moments_muB": [3.9], "moment_of_the_cell_muB": 4.0, "highest_filled_and_lowest_empty_level_on_the_mesh_from_the_vacuum_eV": [-4.31, -2.7]}}, "free_atom's_unpaired_electrons": {"r²SCAN+rVV10": 4.0, "PBEsol": 4.0, "rev-vdW-DF2": 4.0, "HSE06+D3(BJ)": 4.0}, "bulk_metal_cohesive_energy_eV": {"r²SCAN+rVV10": 6.67, "PBEsol": 7.77, "rev-vdW-DF2": 7.16}, "clean_slab_in_r²SCAN+rVV10": {"band_edges_from_the_vacuum_on_a_3x3_mesh_through_Gamma_eV": [-9.32, -1.61]}, "other_runs": "Those of the lone adatom, the clean slab and the other references are in this pair's record of two atoms, and each smaller cluster's in its own.", "notes_on_the_results": {"doubts": ["The program questioned the state or energy of the heaped cluster in HSE06+D3(BJ) (unfinished_search)."]}, "run_times": ["relaxations with a learned potential, and not DFT, 4 runs (132 atoms): 2 to 52 s each on one shared H100.", "search for a cluster's structures on the learned potential PET-MAD-S v1.6.0 (132 atoms): 864 s on 8 vCPUs (Intel Xeon).", "search for a cluster's structures on the learned potential PET-OMat-S v1.0.0 (132 atoms): 757 s on 8 vCPUs (Intel Xeon).", "r²SCAN+rVV10 points of a first look at a cluster (first steps chosen on PET-MAD-S v1.6.0, corrected to them), in the DFT code, 7 runs (132 atoms): 583 to 2,969 s each on 8 vCPUs (AMD EPYC 9755, Intel Xeon).", "r²SCAN+rVV10 points of a first look at a cluster (first steps chosen on PET-OMat-S v1.0.0, corrected to them), in the DFT code, 3 runs (132 atoms): 723 to 825 s each on 8 vCPUs (AMD EPYC 9755, Intel Xeon).", "r²SCAN+rVV10 points of a first look at a cluster, in the DFT code, 4 runs (132 atoms): 699 to 1,984 s each on 8 vCPUs (AMD EPYC 9755, Intel Xeon).", "r²SCAN+rVV10 points that relax a cluster, in the DFT code, 2 runs (132 atoms): 297 to 379 s each on 8 vCPUs (AMD EPYC 9755).", "r²SCAN+rVV10 points that relax a cluster (first steps chosen on PET-MAD-S v1.6.0, corrected to them), in the DFT code, 2 runs (132 atoms): 136 to 1,308 s each on 8 vCPUs (AMD EPYC 9755).", "r²SCAN+rVV10 points that relax a cluster, with the search for lower states, in the DFT code (132 atoms): 3,384 s on 16 vCPUs (Intel Xeon).", "r²SCAN+rVV10 points that relax a cluster, with the search for lower states (first steps chosen on PET-MAD-S v1.6.0, corrected to them), in the DFT code (132 atoms): 2,095 s on 16 vCPUs (Intel Xeon).", "PBEsol points that relax a cluster, with the search for lower states, in the DFT code (132 atoms): 972 s on 16 vCPUs (AMD EPYC).", "rev-vdW-DF2 points that relax a cluster, with the search for lower states, in the DFT code (132 atoms): 667 s on 16 vCPUs (AMD EPYC).", "HSE06+D3(BJ) single point of a cluster on its slab, with the search for lower states, in the DFT code (132 atoms): 551 s on one H100.", "r²SCAN+rVV10 single points of a cluster lifted off its slab, with the search for lower states, in the DFT code (6 atoms): 846 s on 8 vCPUs (AMD EPYC 9755)."]}